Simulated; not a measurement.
{"film": "amorphous In–Zn oxide (In:Zn = 2:1)", "defect": "one added F", "series": "Added F atoms in amorphous In–Zn oxide (In:Zn = 2:1), from site to site", "method": "Plane-wave PAW DFT in our DFT code, at the one k-point (¼, ¼, ¼) and at the film's own fixed lattice. r²SCAN found the structures, with the middle of a smooth cutoff at 330 eV in the searches and then at 540 eV. HSE06, DD-PBE0 and HISS are single points at those structures, at 510 eV. DD-PBE0 has 1/ε∞ = 0.246 of exact exchange, by the film's calculated ε∞, and HISS is a double range-separated hybrid. An even number of electrons was relaxed without spin, and then tested for a lower magnetic state in r²SCAN, but not in the hybrids. \"HSE06, relaxed\" is no single point, but has each structure converged again in HSE06. At each charge DFT relaxed starting structures about the site. Where a first round of those gave a form of the wanted sort, with an even number of electrons, a learned potential proposed more. The lowest form of that sort was taken, which needn't be the lowest in the cell. Where hops were searched, it then settled, step by step, into any lower minimum that it reaches with its charge kept, either over less than 0.2 eV or, if that minimum is no hop away, by a way no higher than its lowest hop. The film wasn't annealed about it. Only the ion F⁻ was searched, between the film's atoms or in the place of an O that it pushes out. The first starts lay within about 3.5 Å of the chosen O, and were followed wherever they relaxed to. A hop moves the defect by over 1.5 Å, or changes which anions are bonded to each other. It keeps its charge all the way, and in r²SCAN has a barrier back of at least 0.15 eV. Ways on which the charge leaves for a band weren't aimed at, and don't count. A move of under 2.5 Å counts only if the ion both loses a metal and gains one. Changing places with an O was hardly searched. A hop may only cross the void that it's in, and leaving that can take several times as much, so the lowest doesn't show how mobile it is. A hop's barrier is r²SCAN's highest saddle over the start, with no zero-point energy or correction for images. Where it has several, those within 0.1 eV of that one were tested too, and some lower ones, as where its prefactor is large. Its rate adds the waiting time over any of them that lengthens the wait by a quarter or more in some method. An untested one may still be the slowest. A rate is along that one way, and counts no time in any minimum but the start. A hop's end may fall further. A single hop may be undone, so these aren't the activation energies of diffusion. Climbing-image nudged elastic bands (NEBs) ran towards the likeliest neighbouring minima. A saddle was sought at each hump, and any that converged was relaxed down both sides, until saddles, or NEBs with no hump, joined the two ends, or a few rounds had run. The lowest hops found are given, with each sort of end in turn. Rates are from harmonic transition-state theory with quantum modes and no thermal expansion, times Skodje and Truhlar's tunnelling factor for a parabolic barrier. A prefactor is one saddle's rate divided by exp(−barrier/kT), so it includes the zero-point energy, which the barrier leaves out. Every method's rate has r²SCAN's prefactor, in which any other mode within 15 cm⁻¹ of zero counts as 15. The modes are the whole cell's, at the lower cutoff. Structures and charges are r²SCAN's. A way that was still unjoined after a few rounds of NEBs was dropped, unless those put it under every joined hop, in which case more were run. In, Ga and Zn count as bonded to O, F or N within 2.65, 2.35 and 2.5 Å, and to Cl within 0.35 more. Two anions are bonded within 2.1 Å, or 2.3 with Cl. A metal's count of O leaves out an added O₂. Its bond to O is broken or made if it passes that length by 0.15 Å on both sides.", "film's_making": "The film is modelled by 8 cubic, periodic and stoichiometric cells of 168 atoms, with no surface and no hydrogen of their own. A learned potential cooled each from a melt, at 30 K/ps from 1,900 to 700 K, at no pressure. Most compositions were cooled more slowly, but those like this one then tend to crystallise. r²SCAN relaxed the cells to zero pressure, though a cube keeps a shear stress of about 1 GPa, and aged them: it put a vacancy (neutral, and +2) or a proton at each O, or a hydride beside each metal atom, relaxed, undid that and relaxed again, and kept any form that was over 0.04 eV lower with no O–O or metal–metal bond. A wider search can still find lower ones. A sputtered or ALD film isn't made so, and its structure may differ.", "known_errors": "At 14 sites of seven such defects in two compositions, r²SCAN's search was repeated with about twice the starts and paths. Two, of F and Cl in an O's place, found lower starts and hadn't ended. Of the others' 14 lowest barriers, eight stayed within 0.05 eV, and six fell, by 3 to 23%, so a lower hop is often missed. Converged again in cells four times as large, in r²SCAN at the lower cutoff, 13 barriers moved by 0.06 eV (root mean square; 4% of their mean), and one of them by about 20%. Another, which moves 26 atoms, didn't converge there. At the same structures, 94 r²SCAN barriers, none of them O₂'s, differed in VASP by 0.05 eV (root mean square; 4% of their mean), and the oxide ion's by 9%. Against the RPA at the same structures, 131 barriers of F, Cl, N₂ and the oxide ion differed by 8% in r²SCAN, 4% in HSE06, 5% in DD-PBE0 and 14% in HISS (root mean squares, over their mean of 1.3 eV). These defects' prefactors weren't tested, and nor was the harmonic approximation.", "lab_check": "We know of no measured barrier or rate that is surely this defect's, so these values are unchecked.", "cell": {"atoms": "In48 Zn24 O96", "side_Å": 13.02, "film's_density_g/cm³": 6.48}, "site": "cell 4, site 82, an O that was chosen at random, apart from its cell's others", "charges": [{"charge": "−1", "start": {"it_is": "a fluoride ion", "its_anions": [{"atom": "F", "its_metals_(and_how_many_O_each_has)": "In at 2.08 Å (5 O), In at 2.10 Å (4 O)", "Bader_charge_e": -0.8}]}, "search": "21 relaxations at neighbouring places, 41 NEBs and 42 saddles, some of which may be the same", "hops": [{"hop": "F moves to another place", "its_move_Å": 2.02, "its_metals": {"kept": "In", "lost": "In", "gained": "In"}, "saddles_on_the_way": 1, "film's_change": {"furthest_move": "F by 2.02 Å", "move_over_0.5_Å": "1 F, 4 O, 1 Zn and 1 In", "bonds_broken": "4 In–O and 2 Zn–O", "bonds_made": "1 In–O and 1 Zn–O"}, "saddle": {"its_unstable_mode_moves_most": "O", "its_anions": [{"atom": "F", "its_metals_(and_how_many_O_each_has)": "In at 2.10 Å (4 O), In at 2.18 Å (4 O), Zn at 2.22 Å (4 O)", "Bader_charge_e": -0.78}], "moving_O's_metals": "In at 2.07 Å (4 O), In at 2.08 Å (5 O)", "atoms_within_3.5_Å_of_the_moving_O_xyz": "O 0.00 0.00 0.00; In 1.94 0.51 -0.52; In -1.91 0.83 -0.16; F 1.52 -1.24 -1.74; In -0.50 -1.41 -2.31; O -2.36 -1.10 -1.02; O 1.16 2.14 -1.72; In 0.50 -2.61 1.76; O -1.51 2.62 -1.16; O -1.53 -2.22 1.91; O 1.29 2.71 1.46; O 1.11 -3.19 -0.14; O -2.25 2.00 1.58; O 3.21 0.64 1.13; Zn -0.54 1.95 -2.83", "imaginary_wavenumber_cm⁻¹": 120}, "end": {"it_is": "a fluoride ion", "its_anions": [{"atom": "F", "its_metals_(and_how_many_O_each_has)": "In at 2.19 Å (5 O), In at 2.22 Å (4 O)", "Bader_charge_e": -0.81}]}, "end_over_the_start_eV": {"r²SCAN": 0.62, "HSE06": 0.65, "DD-PBE0": 0.65, "HISS": 0.66, "HSE06, relaxed": 0.64}, "barrier_eV": {"r²SCAN": 0.78, "HSE06": 0.79, "DD-PBE0": 0.79, "HISS": 0.79, "HSE06, relaxed": 0.78}, "barrier's_range_across_methods": {"eV": 0.02, "percent_of_their_mean": 2}, "zero-point_change_eV": 0.01, "rates": {"100 °C": {"prefactor_THz": 2.5, "log10_of_the_rate_per_second": {"r²SCAN": 1.9, "HSE06": 1.7, "DD-PBE0": 1.7, "HISS": 1.8, "HSE06, relaxed": 1.8}, "range_in_decades": 0.2}, "250 °C": {"prefactor_THz": 2.7, "log10_of_the_rate_per_second": {"r²SCAN": 5.0, "HSE06": 4.8, "DD-PBE0": 4.8, "HISS": 4.9, "HSE06, relaxed": 4.9}, "range_in_decades": 0.1}, "400 °C": {"prefactor_THz": 2.9, "log10_of_the_rate_per_second": {"r²SCAN": 6.6, "HSE06": 6.5, "DD-PBE0": 6.5, "HISS": 6.6, "HSE06, relaxed": 6.6}, "range_in_decades": 0.1}}}, {"hop": "F moves to another place", "its_move_Å": 3.63, "its_metals": {"kept": "none", "lost": "In2", "gained": "Zn3"}, "saddles_on_the_way": 2, "film's_change": {"furthest_move": "F by 3.63 Å", "move_over_0.5_Å": "1 F, 5 O and 1 In", "bonds_broken": "3 In–O and 1 Zn–O", "bonds_made": "2 In–O"}, "saddle": {"its_unstable_mode_moves_most": "O", "its_anions": [{"atom": "F", "its_metals_(and_how_many_O_each_has)": "Zn at 2.05 Å (3 O), Zn at 2.29 Å (4 O), In at 2.30 Å (4 O), In at 2.32 Å (5 O)", "Bader_charge_e": -0.8}], "moving_O's_metals": "In at 2.09 Å (4 O), In at 2.18 Å (5 O), In at 2.60 Å (5 O)", "atoms_within_3.5_Å_of_the_moving_O_xyz": "O 0.00 0.00 0.00; In 1.86 0.83 -0.47; In -1.92 1.03 -0.15; In -0.54 -1.16 -2.26; F 0.69 0.80 -2.46; In 0.39 -2.16 1.58; O -2.45 -0.82 -1.03; O 1.02 -2.60 -0.47; O -1.64 -1.93 1.84; O -1.43 2.73 -1.27; O 3.09 0.93 1.20; O 1.73 2.76 -1.16; O -2.24 2.15 1.59", "imaginary_wavenumber_cm⁻¹": 113}, "end": {"it_is": "a fluoride ion", "its_anions": [{"atom": "F", "its_metals_(and_how_many_O_each_has)": "Zn at 1.98 Å (4 O), Zn at 2.01 Å (4 O), Zn at 2.29 Å (4 O)", "Bader_charge_e": -0.8}]}, "end_over_the_start_eV": {"r²SCAN": 0.04, "HSE06": -0.03, "DD-PBE0": -0.02, "HISS": -0.09, "HSE06, relaxed": -0.02}, "barrier_eV": {"r²SCAN": 0.92, "HSE06": 1.01, "DD-PBE0": 1.0, "HISS": 1.04, "HSE06, relaxed": 1.01}, "barrier's_range_across_methods": {"eV": 0.12, "percent_of_their_mean": 12}, "zero-point_change_eV": -0.01, "rates": {"100 °C": {"prefactor_THz": 17.0, "log10_of_the_rate_per_second": {"r²SCAN": 0.8, "HSE06": -0.4, "DD-PBE0": -0.3, "HISS": -0.7, "HSE06, relaxed": -0.4}, "range_in_decades": 1.6}, "250 °C": {"prefactor_THz": 18.0, "log10_of_the_rate_per_second": {"r²SCAN": 4.4, "HSE06": 3.5, "DD-PBE0": 3.6, "HISS": 3.3, "HSE06, relaxed": 3.5}, "range_in_decades": 1.1}, "400 °C": {"prefactor_THz": 18.0, "log10_of_the_rate_per_second": {"r²SCAN": 6.4, "HSE06": 5.7, "DD-PBE0": 5.7, "HISS": 5.5, "HSE06, relaxed": 5.7}, "range_in_decades": 0.9}}}], "barriers_of_the_other_hops_that_were_found,_in_r²SCAN_at_the_lower_cutoff_eV": [1.08, 1.6, 1.67], "notes": ["r²SCAN's search also met a minimum 0.71 eV under the start, with the defect 3.2 Å away and 4 of the atoms moved by over 0.5 Å."]}], "note_on_the_runs": "A run of rough relaxations has up to four, with the time of all and the steps of the longest.", "run_times": ["rough r²SCAN relaxations of a search, in our DFT code, 6 runs (169 atoms): 92 to 3,161 s each on 4 vCPUs (AMD EPYC, Intel Xeon).", "rough r²SCAN bands, with their saddles and descents, in our DFT code, 41 runs (169 atoms): 227 to 4,619 s each on 4 vCPUs (AMD EPYC, AMD EPYC 9755, Intel Xeon).", "r²SCAN saddle search and single point, in our DFT code, 2 runs (169 atoms): 226 to 311 s each on 8 vCPUs (AMD EPYC).", "single points in HSE06, DD-PBE0, HISS, with the search for lower states, in our DFT code, 4 runs (169 atoms): 38 to 65 s each on one H100.", "HSE06 saddle search and single point, in our DFT code, 2 runs (169 atoms): 29 to 32 s each on one H100.", "r²SCAN relaxation and single point, in our DFT code, 2 runs (169 atoms): 340 to 380 s each on 8 vCPUs (AMD EPYC 9755, Intel Xeon).", "HSE06 relaxation and single point, in our DFT code, 2 runs (169 atoms): 22 s each on one H100.", "the whole cell's rough r²SCAN force constants, by finite differences, in our DFT code, 3 runs (169 atoms): 189 to 192 s each on one H100."]}